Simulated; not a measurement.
{"material": "P4/mmm FePt(001) on Fd-3m MgAl₂O₄(110)", "family": "metals on semiconductors and insulators", "design": {"substrate": "MgAl2O4", "film": "FePt", "fit": 1}, "method": "One abrupt interface between two stoichiometric slabs in vacuum, at 0 K, with the film strained to the substrate. Indices are on the axes of each space group's standard setting. Each crystal was relaxed beforehand in r²SCAN+rVV10 in VASP. The learned potential PET-MAD ranked its faces and endings, and with D3 chose the arrangement, and but for magnetic metals and some other magnets set the film's thinning and inner displacements and each slab's far face, which DFT holds as they are. r²SCAN+rVV10 in our DFT code (PAW, 480 eV, dipole correction) relaxed up to 6 Å on each side of the interface, and the same atoms of each slab alone, for up to three pairs of endings. The values are those of the pair with the highest work of separation less the cost of its two cuts, which is the potential's less what the bare slabs gain in DFT. Band edges are those of the unstrained bulk crystals in HSE06, plus any spin–orbit shift from r²SCAN in VASP, lined up by the atoms' potentials in each slab's middle, and followed to the interface along any field there.", "check_against_measurements": {"summary": "The barriers were compared with published measurements on 249 pairs, whatever face was measured and with a pair's two barriers related by its measured gap, and were 0.45 eV off for electrons and 0.53 for holes (root mean square), with the largest misses on wide gaps. Their differences between two substrates under one metal beat predicting none, though for electrons only narrowly without the gaps of over 5 eV, but those between two metals on one substrate didn't: they were 0.44 eV off against 0.38, though 70% of those measured at 0.2 eV or more had the right sign. The works were compared with those of 62 pairs, mostly from liquid drops on ceramics or glass and then raised by 28% (the median by which the solid metals' calculated surface energies exceed their liquids' measured surface tensions), and were 0.76 J/m² too high on average, most of all on nitrides, SiC and diamond, and their differences were worse than predicting none (1.04 against 0.54 J/m²). The dipole is unchecked. Where two metals' barriers were calculated to differ by 0.65 eV or more, the measured difference was typically a third of that, so a ranking of metals is the calculation's, and may not hold in real contacts. The 25 electron barriers that were calculated at 0.6 eV or less, with 1.5 eV or more for holes, were 0.5 eV too low on average. About a fifth of the library was added after this comparison: most of its magnets, ordered alloys and semimetals, every crystal of over 24 atoms, and those with Pr, Nd or a noble gas. Eleven electron barriers with those metals, seven of them Cr's, were then 0.77 eV off, or 0.43 without Cr on BN, which was 2.2 eV too low. Three more were stopped unfinished.", "properties": {"electron barrier": {"bar": "missed, with an error in a change of substrate of 0.63 eV, against a bar of 0.40 and 1.31 for predicting no change", "least_change_taken_as_resolved": "0.65 eV"}, "hole barrier": {"bar": "missed, with an error in a change of substrate of 0.80 eV, against a bar of 0.40 and 1.71 for predicting no change", "least_change_taken_as_resolved": "0.8 eV"}}, "failed": {"a barrier's change between two metals on one substrate": "an error of 0.44 eV, against a bar of 0.40 and 0.38 for predicting no change", "work of separation": "an error in a change of 1.04 J/m², against a bar of 0.45 and 0.54 for predicting no change"}}, "known_limit": "Against measurements of liquid metals on crystals with a gap, this method's works of separation did worse than predicting no change. They are those of ideal, clean faces, and can be many times the measured ones, above all on diamond, SiC and nitrides. Our DFT code often warns that a k-mesh, which is shifted off Γ, lacks the crystal's symmetry. For 107 bulk crystals with that warning, the HSE06 gaps were within 0.1 eV of VASP's. Its effect on the slabs is untested.", "warnings": ["Nothing tests how far the two crystals would react in time, or whether this interface could be grown. Other faces, endings or oxygen contents can give very different values."], "caution": "Some of these results are doubtful; see the notes after them.", "substrate": {"formula": "MgAl2O4", "space_group": "Fd-3m", "lattice_lengths_A": [8.062, 8.062, 8.062], "face": "(110)", "cells_in_the_ending": 1, "outer_planes_before_relaxing": "AlO, O at 0.3 Å, Mg₂Al₂O₄ at 1.6 Å, Al₂O₂ at 2.9 Å (the cut goes through a plane of Al₂O₂, and leaves it partly filled, with AlO)", "on_the_relaxed_bare_face": "each element's outermost atom lies at a depth of 0.0 Å for O, 0.3 Å for Al and 1.2 Å for Mg", "hse06_gap_eV": 7.27, "r2scan_rvv10_gap_without_spin_orbit_coupling_eV": 6.22, "spin_orbit_coupling_included": false, "bare_ionisation_energy_eV": 8.0, "bare_electron_affinity_eV": 0.73}, "film": {"formula": "FePt", "space_group": "P4/mmm", "lattice_lengths_A": [2.727, 2.727, 3.709], "face": "(001)", "cells_in_the_ending": 1, "outer_planes_before_relaxing": "Fe, Pt at 1.9 Å", "on_the_relaxed_bare_face": "each element's outermost atom lies at a depth of 0.0 Å for Fe and 1.8 Å for Pt", "note": "The lattice lengths are the unstrained crystal's, and the bare levels the strained film's.", "bare_work_function_eV": 4.49}, "fit": "6 cells of FePt(001) on 1 of MgAl₂O₄(110), with [100] along [1-10], in 46.0 Å² and 146 atoms; the film is strained by +4.5% and −1.5% in the plane and −1.7% along its normal", "values": {"electron_barrier_eV": 2.69, "hole_barrier_eV": 4.58, "work_of_separation_J_per_m2": 1.61, "shortest_distance_across_A": 2.01, "interface_dipole_eV": 1.08}, "standard_errors": {}, "definitions": {"electron_barrier_eV": "The substrate's conduction edge less the Fermi level.", "hole_barrier_eV": "The Fermi level less the substrate's valence edge.", "work_of_separation_J_per_m2": "The energy to part the interface into two relaxed slabs, with the film still strained.", "shortest_distance_across_A": "The shortest distance between an atom of the substrate and one of the film.", "interface_dipole_eV": "How far joining raises the film's levels against the substrate's, from where a common vacuum level puts them."}, "search": ["the learned potential PET-MAD, with D3's dispersion, relaxed 32 placings of 2 pairs of endings, and has a work of separation of 2.29 J/m² for this one", "MgAl₂O₄ ends, before relaxing and in one cell of its face, in AlO, O at 0.3 Å, Mg₂Al₂O₄ at 1.6 Å, Al₂O₂ at 2.9 Å (the cut goes through a plane of Al₂O₂, and leaves it partly filled, with AlO)", "FePt ends, before relaxing and in one cell of its face, in Fe, Pt at 1.9 Å", "the potential has no spin, and was given Cr in place of Fe", "in the search, ferromagnetic FePt kept its bulk's structure throughout"], "other_endings": ["in the same DFT with FePt ending in Pt, Fe at 1.9 Å, which ranks 0.42 J/m² behind: electron barrier 3.78 eV, hole barrier 3.49 eV, dipole +0.65 eV and work of separation 1.12 J/m², with a bare work function of 5.16 eV for FePt and Pt–O nearest across (its joined cell's furthest atom, of Pt, moved 0.37 Å)"], "bonding": "shortest distance across 2.01 Å (Fe–O, the film's atom first); contacts within 1.17 times their covalent radii and 0.7 Å of both atoms' shortest: Fe–O 10.9 per nm² at 2.01–2.32 Å, Fe–Al 13.1 per nm² at 2.49–2.91 Å, Fe–Mg 4.4 per nm² at 2.95–2.96 Å", "structure": {"cell_A": [[5.7, 0.0, 0.0], [0.0, 8.062, 0.0], [0.0, 0.0, 48.0]], "symbols": "O Al O Mg Mg Al Al O O O O O O Al Al O O Mg Mg Al Al O O O O O O Al Al O O Mg Mg Al Al O O O O O O Al Al O O Mg Mg Al Al O O O O O O Al Al O O Mg Mg Al Al O O O O O O Al Al O O Mg Mg Al Al O O O O O O Al Al O O Mg Mg Al Al O O O O O Al O Pt Fe Pt Fe Pt Fe Pt Fe Pt Fe Pt Fe Pt Fe Pt Fe Pt Fe Pt Fe Pt Fe Pt Fe Pt Fe Pt Fe Pt Fe Pt Fe Pt Fe Pt Fe Pt Fe Pt Fe Pt Fe Pt Fe Pt Fe Pt Fe", "substrate_atoms": 98, "positions_from_the_learned_potential_A": [[3.7, 4.55, 7.07], [3.01, 3.0, 7.41], [2.93, 1.2, 7.28], [2.95, 5.98, 8.27], [5.48, 4.13, 8.33], [1.57, 0.89, 8.55], [4.17, 0.88, 8.7], [4.21, 2.74, 8.74], [4.38, 7.2, 8.59], [1.48, 2.97, 8.34], [1.4, 7.17, 8.48], [2.78, 1.15, 9.9], [0.07, 0.91, 9.61], [0.06, 6.99, 9.77], [2.87, 3.04, 10.04], [2.86, 4.9, 10.02], [0.0, 5.12, 9.99], [0.01, 1.99, 11.28], [2.85, 7.97, 11.38], [4.29, 5.06, 11.32], [1.42, 5.05, 11.3], [1.26, 6.92, 11.31], [1.56, 3.14, 11.34], [4.46, 6.94, 11.33], [4.14, 3.13, 11.39], [5.7, 5.15, 12.59], [2.85, 4.93, 12.59], [2.85, 3.02, 12.74], [5.7, 7.05, 12.74], [0.0, 0.9, 12.9], [2.85, 1.12, 12.9], [2.85, 6.05, 14.17], [5.7, 4.03, 14.17], [1.43, 1.01, 14.17], [4.28, 1.01, 14.17], [4.12, 2.91, 14.17], [4.43, 7.16, 14.17], [1.58, 2.91, 14.17], [1.27, 7.16, 14.17], [2.85, 1.12, 15.44], [5.7, 0.9, 15.44], [0.0, 7.05, 15.59], [2.85, 3.02, 15.59], [2.85, 4.93, 15.75], [5.7, 5.15, 15.75], [5.7, 2.02, 17.02], [2.85, 0.0, 17.02], [4.28, 5.04, 17.02], [1.43, 5.04, 17.02], [1.27, 6.95, 17.02], [1.58, 3.13, 17.02], [4.43, 6.95, 17.02], [4.12, 3.13, 17.02], [0.0, 5.15, 18.29], [2.85, 4.93, 18.29], [2.85, 3.02, 18.44], [0.0, 7.05, 18.44], [5.7, 0.9, 18.6], [2.85, 1.12, 18.6], [2.85, 6.05, 19.87], [0.0, 4.03, 19.87], [1.43, 1.01, 19.87], [4.28, 1.01, 19.87], [4.12, 2.91, 19.87], [4.43, 7.16, 19.87], [1.58, 2.91, 19.87], [1.27, 7.16, 19.87], [2.85, 1.12, 21.14], [0.0, 0.9, 21.14], [0.0, 7.05, 21.29], [2.85, 3.02, 21.29], [2.85, 4.93, 21.45], [0.0, 5.15, 21.45], [5.7, 1.98, 22.74], [2.85, 7.98, 22.66], [4.28, 5.05, 22.72], [1.42, 5.06, 22.72], [1.25, 6.93, 22.77], [1.56, 3.12, 22.65], [4.45, 6.93, 22.77], [4.14, 3.12, 22.65], [0.0, 5.12, 24.05], [2.85, 4.91, 24.0], [2.85, 2.98, 23.96], [5.7, 6.97, 24.33], [5.7, 0.84, 24.38], [2.85, 1.05, 24.22], [2.85, 6.01, 25.69], [0.0, 3.95, 25.59], [1.46, 0.96, 25.49], [4.24, 0.96, 25.49], [4.14, 2.86, 25.29], [4.35, 7.22, 25.72], [1.55, 2.86, 25.28], [1.35, 7.22, 25.72], [2.84, 1.3, 26.78], [2.84, 3.17, 26.56], [5.69, 5.1, 27.17], [5.7, 3.01, 40.93], [4.27, 4.35, 39.1], [5.7, 3.01, 37.28], [4.27, 4.35, 35.46], [5.7, 3.01, 33.63], [4.27, 4.35, 31.81], [5.7, 3.01, 29.98], [4.27, 4.35, 28.16], [5.7, 0.32, 40.93], [4.27, 1.66, 39.1], [5.7, 0.32, 37.28], [4.27, 1.66, 35.46], [5.7, 0.32, 33.63], [4.27, 1.66, 31.81], [5.7, 0.32, 29.98], [4.27, 1.66, 28.16], [5.7, 5.69, 40.93], [4.27, 7.04, 39.1], [5.7, 5.69, 37.28], [4.27, 7.04, 35.46], [5.7, 5.69, 33.63], [4.27, 7.04, 31.81], [5.7, 5.69, 29.98], [4.27, 7.04, 28.16], [2.85, 3.01, 40.93], [1.42, 4.35, 39.1], [2.85, 3.01, 37.28], [1.42, 4.35, 35.46], [2.85, 3.01, 33.63], [1.42, 4.35, 31.81], [2.85, 3.01, 29.98], [1.42, 4.35, 28.16], [2.85, 0.32, 40.93], [1.42, 1.66, 39.1], [2.85, 0.32, 37.28], [1.42, 1.66, 35.46], [2.85, 0.32, 33.63], [1.42, 1.66, 31.81], [2.85, 0.32, 29.98], [1.42, 1.66, 28.16], [2.85, 5.69, 40.93], [1.42, 7.04, 39.1], [2.85, 5.69, 37.28], [1.42, 7.04, 35.46], [2.85, 5.69, 33.63], [1.42, 7.04, 31.81], [2.85, 5.69, 29.98], [1.42, 7.04, 28.16]], "relaxed_positions_A": [[3.7, 4.55, 7.07], [3.01, 3.0, 7.41], [2.93, 1.2, 7.28], [2.95, 5.98, 8.27], [5.48, 4.13, 8.33], [1.57, 0.89, 8.55], [4.17, 0.88, 8.7], [4.21, 2.74, 8.74], [4.38, 7.2, 8.59], [1.48, 2.97, 8.34], [1.4, 7.17, 8.48], [2.78, 1.15, 9.9], [0.07, 0.91, 9.61], [0.06, 6.99, 9.77], [2.87, 3.04, 10.04], [2.86, 4.9, 10.02], [0.0, 5.12, 9.99], [0.01, 1.99, 11.28], [2.85, 7.97, 11.38], [4.29, 5.06, 11.32], [1.42, 5.05, 11.3], [1.26, 6.92, 11.31], [1.56, 3.14, 11.34], [4.46, 6.94, 11.33], [4.14, 3.13, 11.39], [5.7, 5.15, 12.59], [2.85, 4.93, 12.59], [2.85, 3.02, 12.74], [5.7, 7.05, 12.74], [0.0, 0.9, 12.9], [2.85, 1.12, 12.9], [2.85, 6.05, 14.17], [5.7, 4.03, 14.17], [1.43, 1.01, 14.17], [4.28, 1.01, 14.17], [4.12, 2.91, 14.17], [4.43, 7.16, 14.17], [1.58, 2.91, 14.17], [1.27, 7.16, 14.17], [2.85, 1.12, 15.44], [5.7, 0.9, 15.44], [0.0, 7.05, 15.59], [2.85, 3.02, 15.59], [2.85, 4.93, 15.75], [5.7, 5.15, 15.75], [5.7, 2.02, 17.02], [2.85, 0.0, 17.02], [4.28, 5.04, 17.02], [1.43, 5.04, 17.02], [1.27, 6.95, 17.02], [1.58, 3.13, 17.02], [4.43, 6.95, 17.02], [4.12, 3.13, 17.02], [0.0, 5.15, 18.29], [2.85, 4.93, 18.29], [2.85, 3.02, 18.44], [0.0, 7.05, 18.44], [5.7, 0.9, 18.6], [2.85, 1.12, 18.6], [2.85, 6.05, 19.87], [0.0, 4.03, 19.87], [1.43, 1.01, 19.87], [4.28, 1.01, 19.87], [4.12, 2.91, 19.87], [4.43, 7.16, 19.87], [1.58, 2.91, 19.87], [1.27, 7.16, 19.87], [2.85, 1.12, 21.14], [0.0, 0.9, 21.14], [0.0, 7.05, 21.29], [2.85, 3.02, 21.29], [2.85, 4.93, 21.45], [0.0, 5.15, 21.45], [5.7, 2.0, 22.74], [2.85, 7.99, 22.66], [4.28, 5.05, 22.73], [1.42, 5.05, 22.73], [1.25, 6.93, 22.74], [1.57, 3.14, 22.68], [4.45, 6.93, 22.74], [4.13, 3.14, 22.68], [-0.0, 5.11, 24.03], [2.85, 4.92, 24.0], [2.85, 3.02, 24.04], [5.7, 6.98, 24.29], [5.7, 0.89, 24.36], [2.85, 1.11, 24.18], [2.85, 6.01, 25.64], [-0.0, 4.02, 25.66], [1.5, 0.94, 25.44], [4.2, 0.94, 25.44], [4.13, 2.87, 25.42], [4.35, 7.21, 25.58], [1.57, 2.88, 25.42], [1.35, 7.21, 25.58], [2.85, 1.16, 26.77], [2.85, 3.01, 26.78], [5.7, 5.19, 27.23], [5.7, 2.88, 40.97], [4.27, 4.22, 39.14], [5.7, 2.88, 37.32], [4.27, 4.22, 35.49], [5.7, 2.88, 33.67], [4.24, 4.13, 31.87], [5.7, 2.88, 30.0], [4.25, 4.35, 28.34], [5.7, 0.19, 40.97], [4.27, 1.53, 39.14], [5.7, 0.19, 37.32], [4.27, 1.53, 35.49], [5.7, 0.19, 33.67], [4.25, 1.53, 31.82], [5.7, 0.13, 30.0], [4.45, 1.49, 28.29], [5.7, 5.56, 40.97], [4.27, 6.91, 39.14], [5.7, 5.56, 37.32], [4.27, 6.91, 35.49], [5.7, 5.56, 33.67], [4.25, 6.98, 31.89], [5.7, 5.56, 30.27], [4.31, 6.85, 28.08], [2.85, 2.88, 40.97], [1.42, 4.22, 39.14], [2.85, 2.88, 37.32], [1.42, 4.22, 35.49], [2.85, 2.88, 33.67], [1.45, 4.14, 31.87], [2.85, 2.85, 29.92], [1.44, 4.35, 28.35], [2.85, 0.19, 40.97], [1.42, 1.53, 39.14], [2.85, 0.19, 37.32], [1.42, 1.53, 35.49], [2.85, 0.19, 33.67], [1.44, 1.53, 31.82], [2.85, 0.15, 29.92], [1.25, 1.49, 28.28], [2.85, 5.56, 40.97], [1.42, 6.91, 39.14], [2.85, 5.56, 37.32], [1.42, 6.91, 35.49], [2.85, 5.56, 33.67], [1.44, 6.98, 31.89], [2.85, 5.58, 30.12], [1.38, 6.84, 28.07]], "largest_force_eV_per_A": 0.058}, "notes_on_the_results": {"warnings": ["MgAl₂O₄'s bare levels, and so the dipole, are those of its partly filled plane, and may be far from a real surface's. So may the line-up, where the crystals hardly bond.", "The joined cell has rearranged, moving an atom of O in MgAl₂O₄ by 2.9 Å, and another search could end elsewhere.", "The crystals have begun to react or mix, and the values include that. These atoms have lost at least half of their shortest bonds to their own crystal, and are bonded to the other: 1 O of MgAl₂O₄ (from Al to Fe)."]}, "run_times": ["structure search with the learned potential PET-MAD and D3 (146 atoms): 332 s on 16 vCPUs (AMD EPYC).", "r²SCAN+rVV10 potentials and edges of a bulk crystal in our DFT code (14 atoms): 4 s on 16 vCPUs (AMD EPYC).", "HSE06 band edges of a bulk crystal in our DFT code (14 atoms): 11 s on 16 vCPUs (Intel Xeon).", "r²SCAN+rVV10 relaxation of a slab in our DFT code, 7 runs (48 to 146 atoms): 66 to 3,920 s each on 16 vCPUs (AMD EPYC, Intel Xeon).", "r²SCAN+rVV10 single point of a slab in our DFT code, 2 runs (146 atoms): 454 to 807 s each on 60 vCPUs (AMD EPYC, Intel Xeon).", "r²SCAN+rVV10 single point of a slab in our DFT code, 3 runs (48 to 98 atoms): 167 to 206 s each on 16 vCPUs (Intel Xeon)."]}